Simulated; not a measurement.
{"formula": "Hf6SiBi2", "space_group": "P-62m", "property": "Bader charges", "method": {"name": "r²SCAN, with Bader's analysis of the density", "program": "our DFT code", "known_error": "In our tests on over 100 crystals, our DFT code's and VASP's mean charges of an element differed by 0.01 e in the median, and by about 0.3 e at most, in perchlorates, where our DFT code's match a calculation with all the electrons."}, "notes": ["A Bader charge is not an oxidation state: in a salt it's usually smaller, and in an alloy it also counts how the atoms share the space.", "Our own script averages the atoms' charges, and gives any maximum of the density on a bond between two like atoms of a non-metal or metalloid to those atoms.", "Electrons between the atoms, as in an electride, count as an atom's unless the density has a maximum there.", "The values leave out spin–orbit coupling."], "values": {"mean_charges_e": {"Hf": 0.93, "Si": -2.22, "Bi": -1.68}, "mean_basin_volumes_Å3": {"Hf": 18.1, "Si": 22.6, "Bi": 31.7}}, "structure": {"cell": {"a": 7.571, "c": 3.921}, "sites": [["Hf", "3f", 0.3817, 0, 0], ["Hf", "3g", 0.7643, 0, 0.5], ["Si", "1a", 0, 0, 0], ["Bi", "2d", "1/3", "2/3", 0.5]], "relaxed_in": "r²SCAN", "starting_structure": "a guess, made by putting other elements into another crystal's structure, and relaxing or resizing it with learned potentials"}, "ground_state": {"method": "r²SCAN", "program": "our DFT code", "energy_above_hull_meV_per_atom": 0, "magnetic_order": "none"}, "run_times": {"this_property": ["Our DFT code, r²SCAN single point with Bader charges (9 atoms, 637 k-points): 78 s on 4 vCPUs (Intel Xeon)."]}}